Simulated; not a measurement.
{"reaction": "Pt(MeCp)(CH3)3 + (CH3)3CNH2 → Pt((CH3)3CNH)(MeCp)(CH3)2 + CH4", "what": "Protolysis in the gas: the (CH3)3CNH of (CH3)3CNH2 takes the place of CH3 on Pt, and that leaves with its H.", "abbreviations": {"MeCp": "methylcyclopentadienyl, C6H7"}, "about": "One reaction of two uncharged molecules in the gas. The first is a precursor for atomic layer or chemical vapour deposition, a fragment of one or the product of its earlier exchanges, and the other a co-reactant, etchant, by-product or radical that it may meet. Such reactions run where doses overlap, and are only analogues of those on a surface. The reaction was listed by rule, so the same pair may react faster in another way, and its molecules may never have been made. Each is taken as a monomer, though some, such as BH3 and many of Al's, dimerise. Formulas show which atoms are joined, and no multiple bonds.", "method": {"program": "PySCF 2.15.1, in Gaussian basis sets with density fitting. Elements beyond Kr have scalar-relativistic core potentials, and lighter ones no relativity.", "search": "The learned potential OrbMol-v2 searched each molecule's shapes, conformers and spins. It sought the path from random guesses with the bonds half made, and by drawing the free molecules together, and followed each saddle down on both sides. Isomers of one complex are taken to interconvert freely.", "structures": "The lowest few forms of each molecule and the lowest path's saddles were relaxed in ωB97X-D3(BJ), in def2-TZVP with def2-SVP on C and H. So were that path's intermediates, and the reactants' complex and the deepest one where the potential binds them by over 34 kJ/mol, in one whole spin. That functional also gave the harmonic vibrations (by finite differences), the dipoles, the Mayer bond orders and the Hirshfeld charges, whose free atoms are spherical, spin-restricted Hartree–Fock ones.", "energies": "Single points on those structures in def2-TZVPD, with no counterpoise correction. ωB97M-V is the main method, and each molecule has the spin that is lowest in it. Open shells are unrestricted, and so is a singlet saddle, pair's complex or molecule with a partly filled d shell, where ωB97X-D3(BJ) finds that lower. Those states were tested for stability only in that functional, from which the others start. The d⁰ molecules of Cr, Ru and Os were tested too, unless a doubt says otherwise, but are taken as open shells only where all four functionals prefer that by 8 kJ/mol or more, since exact exchange favours it. Other singlet molecules are restricted and untested. r²SCAN has no exact exchange, and usually puts barriers too low. Spin–orbit coupling is left out, but for the levels of free O, OH and halogen atoms, which are from separate first-order PBE0 runs in our DFT code.", "thermal_terms": "Ideal gases at 1 bar, of rigid rotors with unscaled harmonic vibrations, each in one conformer. The entropy of modes under about 100 cm⁻¹ is damped by Grimme's formula. All the methods share these terms.", "rates": "Transition-state theory from the free reactants over each saddle, with Eckart's tunnelling. That is in series with their meeting, as hard spheres 5 Å across, and with the products' parting, by detailed balance with such a meeting (or for a single product, with its falling apart at kT/h). They're forward rates, in the limit of high pressure, with any complex in a steady state. An error of 10 kJ/mol changes one eightfold at 300 °C. The shared entropies' error can be tenfold too, and isn't in the spread."}, "known_errors": ["Against measurements on small molecules, ωB97M-V missed three of our five marks. Its reaction enthalpies are off by 7 kJ/mol on average (8%) in 27 cases with no transition metal, which passed, and by 20 (24%) in 14 with one, which missed. Its 16 rates of abstraction are off threefold on average, which passed. Its 12 other rates are off twentyfold, and their changes between like cases by 106%, which missed. The worst are its only two of transition metals: Ti(NMe2)4 with NH3 is ten million times too slow, for no known reason, and Fe(CO)4 with H2, which changes spin, 20,000 times too fast. Its 20 activation energies are off by 7 kJ/mol (42%), which missed. In that order CCSD(T), which lacks that Ti case, is off by 6%, 16%, elevenfold, eightfold and 21%. Four more cases have no calculated rate. Nearly all the rates are of silanes and germanes, and none is of Mo, W, Ru, Rh or Ir, nor of an exchange between centres, a silylation, an addition to an oxo or a transfer of O.", "In 47 random cases with a rate, most of them small, a separate search from other random starts gave one over ten times higher in 1 (2%), by 300,000 times, and over ten times lower in 2.", "DFT refines only the potential's lowest saddle for a stage, unless that fails. "], "molecules": {"Pt(MeCp)(CH3)3": {"spin": "singlet", "reacting_bonds": ["Pt–C 2.05 Å, order 0.95"], "charges_e": ["Pt +0.49"], "dipole_D": 1.75, "symmetry_number": 1}, "(CH3)3CNH2": {"spin": "singlet", "reacting_bonds": ["H–N 1.02 Å, order 0.99"], "dipole_D": 1.29, "symmetry_number": 1}, "Pt((CH3)3CNH)(MeCp)(CH3)2": {"spin": "singlet", "reacting_bonds": ["Pt–N 2.03 Å, order 0.80"], "charges_e": ["Pt +0.53"], "dipole_D": 2.52, "symmetry_number": 1}, "CH4": {"spin": "singlet", "reacting_bonds": ["H–C 1.10 Å, order 1.00"], "dipole_D": 0.0, "symmetry_number": 12}}, "reaction_enthalpy_at_298_K_kJ_mol": {"ωB97M-V": 27.4, "PW6B95-D3(BJ)": 21.3, "PBE0-D3(BJ)": 29.0, "r²SCAN-D4": 20.6, "range": "8.4 kJ/mol, 34% of their mean size", "signs": "agree"}, "of_which_zero_point_kJ_mol": -3.0, "reaction_entropy_at_298_K_J_mol_K": -60.0, "ωB97M-V_reaction_free_energy_at_1_bar_kJ_mol": {"100 °C": 49.6, "200 °C": 55.2, "300 °C": 60.7, "400 °C": 66.2}, "paths": [{"whole_spin": "singlet", "tries": 184, "path": "The lowest found. A lower one may exist.", "stages": [{"saddle_between": "the reactants' complex and the products' complex, by descents on the potential, whose saddle is like this one", "imaginary_mode_cm-1": "1462i", "enthalpy_over_the_free_reactants_at_298_K_kJ_mol": {"ωB97M-V": 191.8, "PBE0-D3(BJ)": 172.3, "r²SCAN-D4": 159.9, "range": "31.9 kJ/mol, 18% of their mean size", "signs": "agree"}, "of_which_zero_point_kJ_mol": -9.8, "entropy_at_298_K_J_mol_K": -195.5, "parting": ["Pt–C 2.37 Å, order 0.46", "H–N 1.39 Å, order 0.29"], "forming": ["Pt–N 2.11 Å, order 0.58", "H–C 1.36 Å, order 0.53"], "other_bonds_between_the_two": ["Pt–H 1.94 Å, order 0.12"], "charge_on_the_first_reactants_atoms_e": 0.06, "structure_Å": "Pt 0.00 0.00 0.00; C 0.17 2.00 -0.02; H -0.23 2.35 -0.99; H -0.40 2.43 0.81; H 1.23 2.28 0.07; C 1.12 0.06 1.70; H 0.68 0.69 2.49; H 2.13 0.45 1.47; H 1.22 -0.96 2.09; C -1.10 -0.17 -2.09; H -1.71 -1.03 -1.79; H -0.80 -0.36 -3.14; H -1.72 0.74 -2.10; C -3.42 1.57 0.20; H -2.70 2.12 -0.42; H -4.38 1.53 -0.34; H -3.57 2.15 1.12; C -2.93 0.19 0.51; C -1.68 -0.10 1.26; H -1.50 0.49 2.17; C -1.64 -1.58 1.37; H -0.91 -2.15 1.94; C -2.68 -2.10 0.65; H -2.89 -3.16 0.49; C -3.49 -1.00 0.13; H -4.39 -1.11 -0.48; C 3.42 -1.45 -0.53; H 3.00 -1.49 0.49; H 4.09 -0.58 -0.59; H 4.03 -2.36 -0.68; C 2.30 -1.36 -1.58; C 2.92 -1.39 -2.99; H 3.60 -0.53 -3.13; H 2.14 -1.34 -3.75; H 3.51 -2.31 -3.15; C 1.34 -2.54 -1.41; H 0.54 -2.51 -2.17; H 0.87 -2.54 -0.42; H 1.88 -3.49 -1.52; N 1.54 -0.11 -1.43; H 2.13 0.70 -1.48; H 0.24 -0.08 -1.92"}]}], "rates": {"°C": [100, 200, 300, 400], "log10_rate_constant_cm3_per_molecule_and_s": {"ωB97M-V": [-42.7, -37.2, -33.6, -30.9], "PBE0-D3(BJ)": [-40.0, -35.1, -31.8, -29.4], "r²SCAN-D4": [-38.3, -33.7, -30.7, -28.4], "range": [4.4, 3.5, 2.9, 2.5]}, "ωB97M-V_log10_chance_per_collision": [-33.2, -27.8, -24.1, -21.5], "ωB97M-V_limited_at_300_°C_by": "a saddle", "ωB97M-V_tunnelling_factor_at_the_highest_saddle": [6.4, 2.7, 1.9, 1.6]}, "doubts": ["Some of these results are doubtful; see the notes after them."], "notes_on_the_results": {"doubts": ["The singlet saddle didn't converge in PW6B95-D3(BJ)."]}, "run_times": ["search over shapes, conformers and spins, with the learned potential OrbMol-v2, 2 runs (26 to 37 atoms): 144 to 373 s each on 16 vCPUs (AMD EPYC).", "ωB97X-D3(BJ) relaxations and vibrations, and single points in four functionals, in PySCF (26 atoms): 2,424 s on 8 vCPUs (Intel Xeon).", "search over shapes, conformers and spins, with the learned potential OrbMol-v2, 2 runs (5 to 16 atoms): 9 to 31 s each on 4 vCPUs (AMD EPYC, Intel Xeon).", "ωB97X-D3(BJ) relaxations and vibrations, and single points in four functionals, in PySCF, 2 runs (5 to 16 atoms): 15 to 340 s each on 4 vCPUs (AMD EPYC).", "ωB97X-D3(BJ) relaxations and vibrations, and single points in four functionals, in PySCF (37 atoms): 9,699 s on 16 vCPUs (AMD EPYC).", "search for a reaction's path, with the learned potential OrbMol-v2, 2 runs (42 atoms): 1,957 to 4,313 s each on 16 vCPUs (AMD EPYC, Intel Xeon).", "ωB97X-D3(BJ) saddle search and vibrations, and single points in four functionals, in PySCF (42 atoms): 24,237 s on 16 vCPUs (AMD EPYC)."]}